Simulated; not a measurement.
{"formula": "LaPd2Sn2", "space_group": "I4/mmm", "property": "plasma frequency and Fermi velocity", "method": {"name": "r²SCAN", "program": "The DFT code and BoltzTraP2 26.3.1", "known_error": "In our tests on 28 metals, its plasma frequencies missed the measured ones by 13% in the median and were mostly too high, most of all in the magnets Fe and FeSn, at 1.7 and 2.6 times the measured."}, "notes": ["BoltzTraP2 interpolated the bands from 399 irreducible k-points. The sums over the Fermi surface are at 300 K, without spin–orbit coupling. The plasma frequency is Drude's, unscreened. All electrons are taken to have one mean free path λ, which isn't calculated. Correlations that make electrons heavier are left out."], "caution": "The crystal's structure or ground state is in some doubt; see the notes after the results.", "structure": {"cell": {"a": 4.656, "c": 10.664}, "sites": [["La", "2a", 0, 0, 0], ["Pd", "4d", 0, 0.5, 0.25], ["Sn", "4e", 0, 0, 0.3677]], "relaxed_in": "r²SCAN", "starting_structure": "a guess, made by putting other elements into another crystal's structure, and relaxing or resizing it with learned potentials"}, "values": {"plasma_frequency_eV": 5.09, "rms_fermi_velocity_1e5_m_per_s": 6.62, "resistivity_times_mean_free_path_1e-16_ohm_m2": 13.6, "lowest_plasma_frequency_eV": 4.66, "highest_plasma_frequency_eV": 5.85, "resistivity_times_mean_free_path_along_best_axis_1e-16_ohm_m2": 10.5, "resistivity_times_mean_free_path_along_worst_axis_1e-16_ohm_m2": 16.0}, "ground_state": {"method": "r²SCAN", "program": "dft", "energy_above_hull_meV_per_atom": 38, "magnetic_order": "none"}, "notes_on_the_results": {"notes": ["The plasma frequency is 4.66 eV in the ab plane and 5.85 along c, with a root mean square of 5.09. On their own k-mesh, these sums have 0.52 states per eV and atom at the Fermi level.", "The resistivity times λ is 16.0 × 10⁻¹⁶ Ω m² in the ab plane and 10.5 along c, with a harmonic mean of 13.6.", "The remaining notes are on the crystal's structure and ground state.", "The crystal lies 38 meV per atom above another structure of this formula, one built by analogy with a form of CePd₂Sn₂, in space group P4/nmm."]}, "run_times": {"this_property": ["r²SCAN single point with band energies, 4 runs (5 atoms, 400 k-points): from 16 s (bands at 66 k-points) to 34 s (bands at 320 k-points) on 4 vCPUs (Intel Xeon), summing to 1.8 min.", "r²SCAN single point with band energies (5 atoms, 400 k-points, bands at 399 k-points): 7 s on 16 vCPUs (Intel Xeon).", "BoltzTraP2, band interpolation and Boltzmann transport, 3 runs (5 atoms, 4 bands): from 8 s (66 irreducible k-points) to 10 s (399 irreducible k-points) on 4 vCPUs (Intel Xeon), summing to 27 s.", "Together these used 11 vCPU-minutes."]}}